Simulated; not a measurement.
{"material": "P2₁/c Ba₂Bi₂O₅(10-1) on F-43m AlP(110)", "family": "junctions of semiconductors and insulators", "design": {"substrate": "AlP", "film": "Ba2Bi2O5", "fit": 1}, "method": "One abrupt interface between two stoichiometric slabs in vacuum, at 0 K, with the film strained to the substrate. Each crystal was relaxed beforehand in r²SCAN+rVV10 in VASP. The learned potential PET-MAD ranked its faces and endings, and with D3 chose the arrangement, and but for a ferromagnet set the film's thinning and inner displacements and each slab's far face, which DFT holds as they are. r²SCAN+rVV10 in our DFT code (PAW, 480 eV, dipole correction) relaxed up to 6 Å on each side of the interface, and the same atoms of each slab alone, for up to three pairs of endings. The values are those of the pair with the highest work of separation less what its two cuts cost in the potential. Band edges are those of the unstrained bulk crystals in HSE06, plus any spin–orbit shift from r²SCAN in VASP, lined up by the atoms' potentials in each slab's middle, and followed to the interface along any field there.", "check_against_measurements": {"summary": "The valence offsets were compared with published measurements on 103 pairs, whatever face was measured, and the conduction offsets on 40, many of them derived from measured gaps. They were 0.91 and 0.93 eV off (root mean square). Half of the valence offsets were within 0.38 eV, but 19 missed by over 1 eV, and the worst by 3.9 eV. Sorted afterwards, those with a face that is said to be made neutral by a partly filled plane, or with a warning of a field, did no better than predicting no change, and those with a gap of over 6 eV were about 1.2 eV off. The work and the dipole are unchecked. About a fifth of the library was added after this comparison: most of its magnets, ordered alloys and semimetals, every crystal of over 24 atoms, and those with Pr, Nd or a noble gas.", "properties": {"valence offset": {"bar": "missed, with a mean error in a change of 0.92 eV, against a bar of 0.35 and 1.76 for predicting no change", "least_change_taken_as_resolved": "0.95 eV"}, "conduction offset": {"bar": "missed, with a mean error in a change of 0.70 eV, against a bar of 0.35 and 1.42 for predicting no change", "least_change_taken_as_resolved": "0.95 eV"}}}, "known_limit": "Our DFT code often warns that a k-mesh, which is shifted off Γ, lacks the crystal's symmetry. For 107 bulk crystals with that warning, the HSE06 gaps were within 0.1 eV of VASP's. Its effect on the slabs is untested.", "warnings": ["Nothing tests whether the two crystals would react, or whether this interface could be grown. Other faces, endings or oxygen contents can give very different values."], "substrate": {"formula": "AlP", "space_group": "F-43m", "lattice_lengths_A": [5.464, 5.464, 5.464], "face": "(110)", "cells_in_the_ending": 1, "outer_planes_before_relaxing": "AlP, AlP at 1.9 Å", "hse06_gap_eV": 2.27, "spin_orbit_coupling_included": false, "bare_ionisation_energy_eV": 6.28, "bare_electron_affinity_eV": 4.02}, "film": {"formula": "Ba2Bi2O5", "space_group": "P2_1/c", "lattice_lengths_A": [7.339, 7.543, 6.07], "face": "(10-1)", "cells_in_the_ending": 1, "outer_planes_before_relaxing": "BaBiO, O at 0.4 Å, O at 0.8 Å, BiO at 1.2 Å", "hse06_gap_eV": 2.73, "spin_orbit_coupling_included": true, "bare_ionisation_energy_eV": 4.43, "bare_electron_affinity_eV": 1.7}, "fit": "2 cells of Ba₂Bi₂O₅(10-1) on 6 of AlP(110), with [010] along [1-10], in 126.6 Å² and 264 atoms; the film is strained by +2.4% and −4.9% in the plane and +1.3% along its normal", "values": {"valence_offset_eV": 0.44, "conduction_offset_eV": 0.9, "work_of_separation_J_per_m2": 0.49, "shortest_distance_across_A": 1.77, "interface_dipole_eV": -1.42, "alignment": "staggered (type II), with the lower conduction edge in AlP and the higher valence edge in Ba₂Bi₂O₅"}, "standard_errors": {}, "definitions": {"valence_offset_eV": "The film's valence edge less the substrate's.", "conduction_offset_eV": "The film's conduction edge less the substrate's.", "work_of_separation_J_per_m2": "The energy to part the interface into two relaxed slabs, with the film still strained.", "shortest_distance_across_A": "The shortest distance between an atom of the substrate and one of the film.", "interface_dipole_eV": "How far joining raises the film's levels against the substrate's, from where a common vacuum level puts them."}, "search": ["the learned potential PET-MAD, with D3's dispersion, relaxed 32 placings, and has a work of separation of 0.51 J/m² for this one", "AlP ends, before relaxing and in one cell of its face, in AlP, AlP at 1.9 Å", "Ba₂Bi₂O₅ ends, before relaxing and in one cell of its face, in BaBiO, O at 0.4 Å, O at 0.8 Å, BiO at 1.2 Å"], "other_endings": [], "bonding": "shortest distance across 1.77 Å (O–Al, the film's atom first); contacts within 1.17 times their covalent radii and 0.7 Å of both atoms' shortest: O–Al 0.8 per nm² at 1.77 Å, Ba–P 2.4 per nm² at 3.30–3.67 Å, Ba–Al 1.6 per nm² at 3.50–3.80 Å", "structure": {"cell_A": [[7.727, 0.0, 0.0], [0.0, 16.391, 0.0], [0.0, 0.0, 53.76]], "symbols": "Al P Al P Al P Al P Al P Al P Al P Al P Al P Al P Al P Al P Al P Al P Al P Al P Al P Al P Al P Al P Al P Al P Al P Al P Al P Al P Al P Al P Al P Al P Al P Al P Al P Al P Al P Al P Al P Al P Al P Al P Al P Al P Al P Al P Al P Al P Al P Al P Al P Al P Al P Al P Al P Al P Al P Al P Al P Al P Al P Al P O Ba Bi O O O Bi Ba O O Ba Bi O O O Bi Ba O O Ba Bi O O O Bi Ba O O Ba Bi O O O Bi Ba O O Ba Bi O O O Bi Ba O O Ba Bi O O O Bi Ba O O Ba Bi O O O Bi Ba O O Ba Bi O O O Bi Ba O O Ba Bi O O O Bi Ba O O Ba Bi O O O Bi Ba O O Ba Bi O O O Bi Ba O O Ba Bi O O O Bi Ba O O Ba Bi O O O Bi Ba O O Ba Bi O O O Bi Ba O O Ba Bi O O O Bi Ba O O Ba Bi O O O Bi Ba O", "substrate_atoms": 120, "positions_from_the_learned_potential_A": [[1.93, 2.33, 7.7], [7.72, 1.22, 7.09], [7.73, 0.0, 9.11], [1.93, 4.1, 9.21], [1.93, 2.72, 11.14], [0.0, 1.34, 11.11], [0.0, 0.0, 13.05], [1.93, 4.1, 13.05], [1.93, 2.73, 14.98], [0.0, 1.37, 14.98], [0.0, 0.0, 16.92], [1.93, 4.1, 16.92], [1.93, 2.73, 18.85], [0.0, 1.37, 18.85], [0.01, 0.0, 20.74], [1.93, 4.09, 20.81], [1.95, 2.79, 22.82], [0.03, 1.38, 22.67], [0.01, 15.99, 24.13], [1.96, 3.91, 24.88], [1.93, 7.79, 7.7], [7.72, 6.69, 7.09], [7.73, 5.47, 9.11], [1.93, 9.56, 9.21], [1.93, 8.18, 11.14], [0.0, 6.81, 11.11], [0.0, 5.46, 13.05], [1.93, 9.56, 13.05], [1.93, 8.2, 14.98], [0.0, 6.83, 14.98], [0.0, 5.46, 16.92], [1.93, 9.56, 16.92], [1.93, 8.2, 18.85], [0.0, 6.83, 18.85], [0.0, 5.46, 20.77], [1.94, 9.52, 20.81], [1.94, 8.15, 22.78], [7.71, 6.83, 22.74], [0.06, 5.02, 24.24], [1.87, 9.53, 24.73], [1.93, 13.25, 7.7], [7.72, 12.15, 7.09], [7.73, 10.93, 9.11], [1.93, 15.03, 9.21], [1.93, 13.64, 11.14], [0.0, 12.27, 11.11], [0.0, 10.93, 13.05], [1.93, 15.02, 13.05], [1.93, 13.66, 14.98], [0.0, 12.29, 14.98], [0.0, 10.93, 16.92], [1.93, 15.02, 16.92], [1.93, 13.66, 18.85], [0.0, 12.29, 18.85], [0.0, 10.88, 20.72], [1.93, 15.01, 20.79], [1.92, 13.66, 22.75], [7.72, 12.3, 22.64], [7.65, 10.58, 24.17], [1.96, 14.91, 24.78], [5.79, 2.33, 7.7], [3.86, 1.22, 7.09], [3.86, 0.0, 9.11], [5.79, 4.1, 9.21], [5.8, 2.72, 11.14], [3.86, 1.34, 11.11], [3.86, 0.0, 13.05], [5.8, 4.1, 13.05], [5.8, 2.73, 14.98], [3.86, 1.37, 14.98], [3.86, 0.0, 16.92], [5.8, 4.1, 16.92], [5.8, 2.73, 18.85], [3.86, 1.37, 18.85], [3.85, 16.39, 20.73], [5.79, 4.1, 20.77], [5.81, 2.71, 22.7], [3.86, 1.38, 22.65], [3.9, 15.87, 23.94], [5.81, 3.93, 24.64], [5.79, 7.79, 7.7], [3.86, 6.69, 7.09], [3.86, 5.47, 9.11], [5.79, 9.56, 9.21], [5.8, 8.18, 11.14], [3.86, 6.81, 11.11], [3.86, 5.46, 13.05], [5.8, 9.56, 13.05], [5.8, 8.2, 14.98], [3.86, 6.83, 14.98], [3.86, 5.46, 16.92], [5.8, 9.56, 16.92], [5.8, 8.2, 18.85], [3.86, 6.83, 18.85], [3.86, 5.49, 20.84], [5.79, 9.52, 20.81], [5.74, 8.16, 22.8], [3.84, 6.76, 22.88], [3.9, 5.31, 24.88], [5.72, 9.5, 24.78], [5.79, 13.25, 7.7], [3.86, 12.15, 7.09], [3.86, 10.93, 9.11], [5.79, 15.03, 9.21], [5.8, 13.64, 11.14], [3.86, 12.27, 11.11], [3.86, 10.93, 13.05], [5.8, 15.02, 13.05], [5.8, 13.66, 14.98], [3.86, 12.29, 14.98], [3.86, 10.93, 16.92], [5.8, 15.02, 16.92], [5.8, 13.66, 18.85], [3.86, 12.29, 18.85], [3.86, 10.89, 20.72], [5.8, 15.04, 20.76], [5.81, 13.68, 22.7], [3.86, 12.34, 22.62], [3.82, 10.61, 24.12], [5.82, 14.87, 24.74], [0.62, 13.52, 46.49], [7.6, 2.87, 46.67], [1.66, 15.28, 46.37], [2.2, 2.57, 46.1], [7.26, 0.27, 45.97], [3.48, 14.58, 45.51], [3.87, 1.59, 45.45], [6.02, 14.26, 45.3], [5.2, 3.21, 45.26], [1.25, 15.35, 44.2], [2.31, 4.46, 44.24], [0.03, 0.64, 43.9], [7.44, 4.31, 43.7], [3.18, 1.83, 43.45], [6.17, 15.92, 43.15], [5.87, 3.2, 42.94], [3.62, 15.65, 42.68], [4.7, 13.09, 42.61], [0.87, 0.4, 41.62], [7.5, 14.18, 41.56], [2.02, 2.11, 41.32], [2.34, 13.97, 41.13], [6.85, 3.43, 40.83], [3.64, 1.08, 40.53], [3.95, 12.94, 40.33], [6.21, 0.88, 40.1], [5.09, 14.66, 40.03], [1.24, 1.98, 39.04], [2.34, 15.75, 38.98], [0.09, 3.69, 38.75], [7.5, 15.55, 38.56], [2.99, 13.2, 38.26], [6.2, 2.67, 37.95], [5.88, 14.52, 37.76], [3.64, 2.46, 37.53], [4.74, 16.24, 37.46], [0.87, 3.56, 36.47], [7.5, 0.94, 36.41], [2.02, 13.46, 36.18], [2.34, 0.73, 35.99], [6.85, 14.78, 35.68], [3.64, 4.24, 35.38], [3.95, 16.1, 35.19], [6.21, 4.04, 34.96], [5.09, 1.43, 34.89], [1.24, 13.33, 33.9], [2.34, 2.52, 33.83], [0.09, 15.04, 33.61], [7.5, 2.32, 33.41], [2.99, 16.36, 33.11], [6.2, 14.02, 32.81], [5.88, 1.29, 32.62], [3.64, 13.77, 32.29], [4.82, 3.06, 32.42], [0.81, 14.9, 31.34], [7.47, 4.1, 31.32], [1.99, 0.19, 31.0], [2.26, 3.81, 30.84], [7.0, 1.61, 30.48], [3.55, 15.48, 30.23], [3.9, 2.76, 30.13], [6.14, 15.37, 29.67], [5.01, 4.52, 29.8], [1.29, 0.17, 28.7], [2.15, 13.71, 28.51], [0.03, 1.83, 28.49], [7.35, 13.45, 28.39], [3.34, 3.07, 28.09], [6.04, 0.95, 27.84], [5.48, 4.32, 27.59], [3.67, 0.58, 27.24], [4.52, 14.53, 27.62], [0.62, 5.32, 46.49], [7.6, 11.06, 46.67], [1.66, 7.09, 46.37], [2.2, 10.77, 46.1], [7.26, 8.47, 45.97], [3.48, 6.39, 45.51], [3.87, 9.79, 45.45], [6.02, 6.06, 45.3], [5.2, 11.41, 45.26], [1.25, 7.16, 44.2], [2.31, 12.65, 44.24], [0.03, 8.84, 43.9], [7.44, 12.5, 43.7], [3.18, 10.03, 43.45], [6.17, 7.73, 43.15], [5.87, 11.4, 42.94], [3.62, 7.46, 42.68], [4.7, 4.89, 42.61], [0.87, 8.59, 41.62], [7.5, 5.98, 41.56], [2.02, 10.3, 41.32], [2.34, 5.77, 41.13], [6.85, 11.62, 40.83], [3.64, 9.28, 40.53], [3.95, 4.75, 40.33], [6.21, 9.07, 40.1], [5.09, 6.47, 40.03], [1.24, 10.17, 39.04], [2.34, 7.56, 38.98], [0.09, 11.89, 38.75], [7.5, 7.35, 38.56], [2.99, 5.01, 38.26], [6.2, 10.86, 37.95], [5.88, 6.33, 37.76], [3.64, 10.65, 37.53], [4.74, 8.04, 37.46], [0.87, 11.75, 36.47], [7.5, 9.14, 36.41], [2.02, 5.27, 36.18], [2.34, 8.93, 35.99], [6.85, 6.59, 35.68], [3.64, 12.44, 35.38], [3.95, 7.9, 35.19], [6.21, 12.23, 34.96], [5.09, 9.62, 34.89], [1.24, 5.14, 33.9], [2.34, 10.72, 33.83], [0.09, 6.85, 33.61], [7.5, 10.51, 33.41], [2.99, 8.17, 33.11], [6.2, 5.83, 32.81], [5.88, 9.48, 32.62], [3.59, 5.61, 32.3], [4.81, 11.23, 32.38], [0.85, 6.67, 31.34], [7.49, 12.33, 31.22], [1.99, 8.36, 30.9], [2.32, 12.06, 30.74], [7.11, 9.74, 30.51], [3.52, 7.21, 30.06], [3.9, 10.94, 29.99], [6.2, 7.05, 29.9], [5.16, 12.58, 29.71], [1.22, 8.26, 28.72], [2.03, 5.4, 28.48], [7.6, 9.85, 28.44], [7.24, 5.26, 28.32], [3.38, 11.24, 27.96], [5.94, 8.74, 28.07], [5.57, 12.78, 27.52], [3.63, 8.61, 27.34], [4.09, 5.89, 26.55]], "relaxed_positions_A": [[1.93, 2.33, 7.7], [7.72, 1.22, 7.09], [7.73, 0.0, 9.11], [1.93, 4.1, 9.21], [1.93, 2.72, 11.14], [0.0, 1.34, 11.11], [0.0, 0.0, 13.05], [1.93, 4.1, 13.05], [1.93, 2.73, 14.98], [0.0, 1.37, 14.98], [0.0, 0.0, 16.92], [1.93, 4.1, 16.92], [1.93, 2.73, 18.85], [0.0, 1.37, 18.85], [0.01, 0.0, 20.76], [1.93, 4.09, 20.81], [1.95, 2.81, 22.83], [0.04, 1.39, 22.67], [-0.01, 16.06, 24.2], [1.95, 3.92, 24.89], [1.93, 7.79, 7.7], [7.72, 6.69, 7.09], [7.73, 5.47, 9.11], [1.93, 9.56, 9.21], [1.93, 8.18, 11.14], [0.0, 6.81, 11.11], [0.0, 5.46, 13.05], [1.93, 9.56, 13.05], [1.93, 8.2, 14.98], [0.0, 6.83, 14.98], [0.0, 5.46, 16.92], [1.93, 9.56, 16.92], [1.93, 8.2, 18.85], [0.0, 6.83, 18.85], [0.0, 5.47, 20.79], [1.94, 9.52, 20.81], [1.95, 8.16, 22.8], [7.72, 6.83, 22.77], [0.04, 5.03, 24.28], [1.88, 9.52, 24.76], [1.93, 13.25, 7.7], [7.72, 12.15, 7.09], [7.73, 10.93, 9.11], [1.93, 15.03, 9.21], [1.93, 13.64, 11.14], [0.0, 12.27, 11.11], [0.0, 10.93, 13.05], [1.93, 15.02, 13.05], [1.93, 13.66, 14.98], [0.0, 12.29, 14.98], [0.0, 10.93, 16.92], [1.93, 15.02, 16.92], [1.93, 13.66, 18.85], [0.0, 12.29, 18.85], [-0.0, 10.89, 20.75], [1.93, 15.0, 20.8], [1.91, 13.68, 22.79], [7.72, 12.31, 22.67], [7.65, 10.6, 24.22], [1.94, 14.93, 24.81], [5.79, 2.33, 7.7], [3.86, 1.22, 7.09], [3.86, 0.0, 9.11], [5.79, 4.1, 9.21], [5.8, 2.72, 11.14], [3.86, 1.34, 11.11], [3.86, 0.0, 13.05], [5.8, 4.1, 13.05], [5.8, 2.73, 14.98], [3.86, 1.37, 14.98], [3.86, 0.0, 16.92], [5.8, 4.1, 16.92], [5.8, 2.73, 18.85], [3.86, 1.37, 18.85], [3.85, 16.39, 20.74], [5.79, 4.11, 20.76], [5.81, 2.73, 22.69], [3.86, 1.39, 22.66], [3.89, 15.93, 24.01], [5.81, 3.92, 24.66], [5.79, 7.79, 7.7], [3.86, 6.69, 7.09], [3.86, 5.47, 9.11], [5.79, 9.56, 9.21], [5.8, 8.18, 11.14], [3.86, 6.81, 11.11], [3.86, 5.46, 13.05], [5.8, 9.56, 13.05], [5.8, 8.2, 14.98], [3.86, 6.83, 14.98], [3.86, 5.46, 16.92], [5.8, 9.56, 16.92], [5.8, 8.2, 18.85], [3.86, 6.83, 18.85], [3.85, 5.49, 20.86], [5.79, 9.52, 20.82], [5.74, 8.16, 22.82], [3.84, 6.76, 22.9], [3.91, 5.31, 24.93], [5.73, 9.48, 24.8], [5.79, 13.25, 7.7], [3.86, 12.15, 7.09], [3.86, 10.93, 9.11], [5.79, 15.03, 9.21], [5.8, 13.64, 11.14], [3.86, 12.27, 11.11], [3.86, 10.93, 13.05], [5.8, 15.02, 13.05], [5.8, 13.66, 14.98], [3.86, 12.29, 14.98], [3.86, 10.93, 16.92], [5.8, 15.02, 16.92], [5.8, 13.66, 18.85], [3.86, 12.29, 18.85], [3.86, 10.9, 20.75], [5.8, 15.03, 20.77], [5.81, 13.69, 22.74], [3.86, 12.35, 22.66], [3.83, 10.64, 24.21], [5.81, 14.89, 24.77], [0.61, 13.49, 46.47], [7.59, 2.84, 46.66], [1.66, 15.25, 46.36], [2.2, 2.55, 46.08], [7.26, 0.24, 45.96], [3.48, 14.55, 45.5], [3.86, 1.56, 45.43], [6.01, 14.23, 45.28], [5.19, 3.19, 45.25], [1.25, 15.32, 44.19], [2.3, 4.43, 44.23], [0.03, 0.61, 43.88], [7.44, 4.28, 43.69], [3.17, 1.8, 43.44], [6.17, 15.9, 43.14], [5.87, 3.17, 42.93], [3.61, 15.62, 42.67], [4.69, 13.06, 42.6], [0.87, 0.37, 41.6], [7.49, 14.15, 41.54], [2.02, 2.08, 41.31], [2.33, 13.94, 41.12], [6.84, 3.4, 40.81], [3.64, 1.05, 40.51], [3.95, 12.91, 40.32], [6.2, 0.85, 40.09], [5.09, 14.63, 40.02], [1.23, 1.95, 39.03], [2.34, 15.73, 38.97], [0.09, 3.66, 38.74], [7.49, 15.52, 38.54], [2.98, 13.17, 38.24], [6.2, 2.64, 37.94], [5.88, 14.49, 37.75], [3.63, 2.43, 37.52], [4.74, 16.21, 37.45], [0.87, 3.53, 36.46], [7.49, 0.92, 36.4], [2.02, 13.44, 36.16], [2.33, 0.71, 35.97], [6.84, 14.75, 35.67], [3.64, 4.21, 35.37], [3.95, 16.07, 35.17], [6.2, 4.01, 34.94], [5.09, 1.4, 34.87], [1.23, 13.3, 33.88], [2.34, 2.5, 33.82], [0.09, 15.02, 33.59], [7.49, 2.29, 33.4], [2.98, 16.33, 33.09], [6.2, 13.99, 32.79], [5.88, 1.26, 32.6], [3.64, 13.76, 32.29], [4.82, 3.04, 32.4], [0.85, 14.86, 31.32], [7.48, 4.07, 31.33], [1.99, 0.17, 31.02], [2.27, 3.79, 30.84], [6.95, 1.6, 30.46], [3.57, 15.52, 30.22], [3.91, 2.75, 30.14], [6.18, 15.34, 29.66], [4.99, 4.54, 29.81], [1.26, 0.13, 28.7], [2.15, 13.7, 28.57], [0.04, 1.81, 28.5], [7.37, 13.37, 28.43], [3.36, 3.08, 28.08], [6.08, 0.93, 27.78], [5.47, 4.3, 27.63], [3.67, 0.55, 27.35], [4.52, 14.51, 27.61], [0.61, 5.29, 46.47], [7.59, 11.03, 46.66], [1.66, 7.06, 46.36], [2.2, 10.74, 46.08], [7.26, 8.44, 45.96], [3.48, 6.36, 45.5], [3.86, 9.76, 45.43], [6.01, 6.03, 45.28], [5.19, 11.38, 45.25], [1.25, 7.13, 44.19], [2.3, 12.63, 44.23], [0.03, 8.81, 43.88], [7.44, 12.48, 43.69], [3.17, 10.0, 43.44], [6.17, 7.7, 43.14], [5.87, 11.37, 42.93], [3.61, 7.43, 42.67], [4.69, 4.86, 42.6], [0.87, 8.57, 41.6], [7.49, 5.95, 41.54], [2.02, 10.28, 41.31], [2.33, 5.74, 41.12], [6.84, 11.6, 40.81], [3.64, 9.25, 40.51], [3.95, 4.72, 40.32], [6.2, 9.05, 40.09], [5.09, 6.44, 40.02], [1.23, 10.15, 39.03], [2.34, 7.53, 38.97], [0.09, 11.86, 38.74], [7.49, 7.33, 38.54], [2.98, 4.98, 38.24], [6.2, 10.83, 37.94], [5.88, 6.3, 37.75], [3.63, 10.63, 37.52], [4.74, 8.02, 37.45], [0.87, 11.73, 36.46], [7.49, 9.11, 36.4], [2.02, 5.24, 36.16], [2.33, 8.9, 35.97], [6.84, 6.56, 35.67], [3.64, 12.41, 35.37], [3.95, 7.88, 35.17], [6.2, 12.21, 34.94], [5.09, 9.6, 34.87], [1.23, 5.11, 33.88], [2.34, 10.69, 33.82], [0.09, 6.82, 33.59], [7.49, 10.48, 33.4], [2.98, 8.14, 33.09], [6.2, 5.8, 32.79], [5.88, 9.46, 32.6], [3.6, 5.59, 32.32], [4.8, 11.2, 32.35], [0.87, 6.64, 31.32], [7.49, 12.3, 31.23], [2.0, 8.35, 30.94], [2.33, 12.01, 30.73], [7.06, 9.73, 30.49], [3.54, 7.24, 30.07], [3.94, 10.93, 30.0], [6.22, 7.05, 29.91], [5.13, 12.61, 29.74], [1.23, 8.25, 28.72], [2.02, 5.41, 28.55], [7.62, 9.84, 28.45], [7.23, 5.27, 28.33], [3.48, 11.27, 27.92], [5.98, 8.74, 28.03], [5.54, 12.73, 27.55], [3.64, 8.59, 27.4], [4.11, 5.89, 26.59]], "largest_force_eV_per_A": 0.042}, "run_times": ["structure search with the learned potential PET-MAD and D3 (264 atoms): 476 s on 16 vCPUs (AMD EPYC).", "r²SCAN+rVV10 potentials and edges of a bulk crystal in our DFT code, 2 runs (2 to 18 atoms): 12 s each on 16 vCPUs (AMD EPYC, Intel Xeon).", "HSE06 band edges of a bulk crystal in our DFT code (2 atoms): 4 s on 16 vCPUs (AMD EPYC).", "HSE06 band edges of a bulk crystal in our DFT code (18 atoms): 12 s on 60 vCPUs (AMD EPYC).", "r²SCAN+rVV10 relaxation of a slab in our DFT code, 3 runs (120 to 264 atoms): 75 to 2,023 s each on 16 vCPUs (AMD EPYC, Intel Xeon).", "r²SCAN+rVV10 single point of a slab in our DFT code (264 atoms): 202 s on 60 vCPUs (AMD EPYC).", "r²SCAN+rVV10 single point of a slab in our DFT code, 2 runs (120 to 144 atoms): 95 to 151 s each on 16 vCPUs (AMD EPYC)."]}